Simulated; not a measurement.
{"material": "Pm-3m CoAl(110) on R-3 Y₆WO₁₂(11-20)", "family": "metals on semiconductors and insulators", "design": {"substrate": "Y6WO12", "film": "CoAl", "fit": 1}, "method": "One abrupt interface between two stoichiometric slabs in vacuum, at 0 K, with the film strained to the substrate. Indices are on the axes of each space group's standard setting. Each crystal was relaxed beforehand in r²SCAN+rVV10 in VASP. The learned potential PET-MAD ranked its faces and endings, and with D3 chose the arrangement, and but for magnetic metals and some other magnets set the film's thinning and inner displacements and each slab's far face, which DFT holds as they are. r²SCAN+rVV10 in our DFT code (PAW, 480 eV, dipole correction) relaxed up to 6 Å on each side of the interface, and the same atoms of each slab alone, for up to three pairs of endings. The values are those of the pair with the highest work of separation less the cost of its two cuts, which is the potential's less what the bare slabs gain in DFT. Band edges are those of the unstrained bulk crystals in HSE06, plus any spin–orbit shift from r²SCAN in VASP, lined up by the atoms' potentials in each slab's middle, and followed to the interface along any field there.", "check_against_measurements": {"summary": "The barriers were compared with published measurements on 249 pairs, whatever face was measured and with a pair's two barriers related by its measured gap, and were 0.45 eV off for electrons and 0.53 for holes (root mean square), with the largest misses on wide gaps. Their differences between two substrates under one metal beat predicting none, though for electrons only narrowly without the gaps of over 5 eV, but those between two metals on one substrate didn't: they were 0.44 eV off against 0.38, though 70% of those measured at 0.2 eV or more had the right sign. The works were compared with those of 62 pairs, mostly from liquid drops on ceramics or glass and then raised by 28% (the median by which the solid metals' calculated surface energies exceed their liquids' measured surface tensions), and were 0.76 J/m² too high on average, most of all on nitrides, SiC and diamond, and their differences were worse than predicting none (1.04 against 0.54 J/m²). The dipole is unchecked. Where two metals' barriers were calculated to differ by 0.65 eV or more, the measured difference was typically a third of that, so a ranking of metals is the calculation's, and may not hold in real contacts. The 25 electron barriers that were calculated at 0.6 eV or less, with 1.5 eV or more for holes, were 0.5 eV too low on average. About a fifth of the library was added after this comparison: most of its magnets, ordered alloys and semimetals, every crystal of over 24 atoms, and those with Pr, Nd or a noble gas. Eleven electron barriers with those metals, seven of them Cr's, were then 0.77 eV off, or 0.43 without Cr on BN, which was 2.2 eV too low. Three more were stopped unfinished.", "properties": {"electron barrier": {"bar": "missed, with an error in a change of substrate of 0.63 eV, against a bar of 0.40 and 1.31 for predicting no change", "least_change_taken_as_resolved": "0.65 eV"}, "hole barrier": {"bar": "missed, with an error in a change of substrate of 0.80 eV, against a bar of 0.40 and 1.71 for predicting no change", "least_change_taken_as_resolved": "0.8 eV"}}, "failed": {"a barrier's change between two metals on one substrate": "an error of 0.44 eV, against a bar of 0.40 and 0.38 for predicting no change", "work of separation": "an error in a change of 1.04 J/m², against a bar of 0.45 and 0.54 for predicting no change"}}, "known_limit": "Against measurements of liquid metals on crystals with a gap, this method's works of separation did worse than predicting no change. They are those of ideal, clean faces, and can be many times the measured ones, above all on diamond, SiC and nitrides.", "warnings": ["Nothing tests how far the two crystals would react in time, or whether this interface could be grown. Other faces, endings or oxygen contents can give very different values."], "caution": "Some of these results are doubtful; see the notes after them.", "substrate": {"formula": "Y6WO12", "space_group": "R-3", "lattice_lengths_A": [9.737, 9.737, 9.293], "face": "(11-20)", "cells_in_the_ending": 1, "outer_planes_before_relaxing": "YO, YO at 0.8 Å, O₂ at 1.1 Å, YO at 1.5 Å", "on_the_relaxed_bare_face": "each element's outermost atom lies at a depth of 0.0 Å for O, 0.0 Å for Y and 2.0 Å for W", "hse06_gap_eV": 4.42, "r2scan_rvv10_gap_without_spin_orbit_coupling_eV": 3.46, "spin_orbit_coupling_included": true, "bare_ionisation_energy_eV": 5.15, "bare_electron_affinity_eV": 0.74}, "film": {"formula": "CoAl", "space_group": "Pm-3m", "lattice_lengths_A": [2.817, 2.817, 2.817], "face": "(110)", "cells_in_the_ending": 1, "outer_planes_before_relaxing": "CoAl, CoAl at 2.0 Å", "on_the_relaxed_bare_face": "each element's outermost atom lies at a depth of 0.0 Å for Al and 0.1 Å for Co", "note": "The lattice lengths are the unstrained crystal's, and the bare levels the strained film's.", "bare_work_function_eV": 5.01}, "fit": "9 cells of CoAl(110) on 2 of Y₆WO₁₂(11-20), with [001] along [1-102], in 104.5 Å² and 260 atoms; the film is strained by +4.6% and −1.1% in the plane and −0.1% along its normal", "values": {"electron_barrier_eV": 0.76, "hole_barrier_eV": 3.65, "work_of_separation_J_per_m2": 1.13, "shortest_distance_across_A": 1.91, "interface_dipole_eV": 3.51}, "standard_errors": {}, "definitions": {"electron_barrier_eV": "The substrate's conduction edge less the Fermi level.", "hole_barrier_eV": "The Fermi level less the substrate's valence edge.", "work_of_separation_J_per_m2": "The energy to part the interface into two relaxed slabs, with the film still strained.", "shortest_distance_across_A": "The shortest distance between an atom of the substrate and one of the film.", "interface_dipole_eV": "How far joining raises the film's levels against the substrate's, from where a common vacuum level puts them."}, "search": ["the learned potential PET-MAD, with D3's dispersion, relaxed 32 placings, and has a work of separation of 1.28 J/m² for this one", "Y₆WO₁₂ ends, before relaxing and in one cell of its face, in YO, YO at 0.8 Å, O₂ at 1.1 Å, YO at 1.5 Å", "CoAl ends, before relaxing and in one cell of its face, in CoAl, CoAl at 2.0 Å"], "other_endings": [], "bonding": "shortest distance across 1.91 Å (Al–O, the film's atom first); contacts within 1.17 times their covalent radii and 0.7 Å of both atoms' shortest: Al–O 3.8 per nm² at 1.91–1.95 Å, Co–O 3.8 per nm² at 2.00–2.21 Å, Co–Y 3.8 per nm² at 2.44–3.68 Å, Al–Y 5.7 per nm² at 2.81–3.60 Å", "structure": {"cell_A": [[-1.934, 8.139, 0.0], [-12.837, 0.0, 0.0], [0.0, 0.0, 44.8]], "symbols": "Y O O Y O O Y O O W O O Y O O Y O O Y Y O O Y O O Y O O W O O Y O O Y O O Y Y O O Y O O Y O O W O O Y O O Y O O Y Y O O Y O O Y O O W O O Y O O Y O O Y Y O O Y O O Y O O W O O Y O O Y O O Y Y O O Y O O Y O O W O O Y O O Y O O Y Y O O Y O O Y O O W O O Y O O Y O O Y Y O O Y O O Y O O W O O Y O O Y O O Y Co Al Co Al Co Al Co Al Co Al Co Al Co Al Co Al Co Al Co Al Co Al Co Al Co Al Co Al Co Al Co Al Co Al Co Al Co Al Co Al Co Al Co Al Co Al Co Al Co Al Co Al Co Al Co Al Co Al Co Al Co Al Co Al Co Al Co Al Co Al Co Al Co Al Co Al Co Al Co Al Co Al Co Al Co Al Co Al Co Al Co Al Co Al Co Al Co Al Co Al Co Al Co Al Co Al Co Al", "substrate_atoms": 152, "positions_from_the_learned_potential_A": [[-2.36, 0.94, 7.17], [-5.18, 7.07, 7.16], [-1.36, 2.82, 7.89], [-7.15, 7.63, 8.05], [-4.21, 1.47, 7.91], [-1.55, 5.54, 8.18], [-3.84, 5.82, 8.45], [-2.9, 8.03, 8.35], [-5.58, 4.33, 8.81], [-7.36, 4.03, 9.19], [-2.91, 3.97, 9.77], [-5.28, 0.11, 10.08], [-4.46, 2.3, 9.99], [-6.79, 2.58, 10.39], [-4.16, 6.58, 10.4], [-0.98, 0.36, 10.71], [-7.25, 5.13, 10.89], [-2.99, 0.95, 11.23], [-6.1, 7.11, 11.54], [-3.17, 5.06, 11.79], [-4.38, 3.12, 12.07], [-2.15, 7.07, 12.5], [-6.39, 3.76, 12.65], [-5.14, 5.66, 12.85], [-0.56, 1.5, 13.01], [-2.94, 1.86, 13.26], [-2.08, 3.97, 13.32], [-4.56, 0.17, 13.58], [-8.35, 8.14, 14.09], [-3.79, 7.97, 14.61], [-6.27, 4.16, 14.87], [-5.41, 6.28, 14.92], [-7.79, 6.64, 15.17], [-3.21, 2.48, 15.33], [-1.96, 4.38, 15.54], [-6.2, 1.07, 15.69], [-3.96, 5.01, 16.11], [-5.13, 3.07, 16.37], [-2.25, 1.0, 16.68], [-5.36, 7.2, 16.94], [-1.18, 3.0, 17.37], [-7.36, 7.83, 17.51], [-4.17, 1.59, 17.72], [-1.53, 5.57, 17.88], [-3.91, 5.93, 18.13], [-3.05, 8.04, 18.18], [-5.53, 4.24, 18.45], [-7.39, 4.07, 18.96], [-2.82, 3.9, 19.47], [-5.31, 0.09, 19.74], [-4.45, 2.21, 19.79], [-6.82, 2.57, 20.04], [-4.18, 6.55, 20.2], [-0.99, 0.31, 20.41], [-7.17, 5.14, 20.56], [-2.98, 0.95, 21.04], [-6.12, 7.15, 21.25], [-3.25, 5.08, 21.58], [-4.4, 3.11, 21.89], [-2.03, 7.1, 22.13], [-6.44, 3.77, 22.29], [-5.21, 5.65, 22.67], [-0.56, 1.52, 22.9], [-2.9, 1.77, 23.05], [-2.08, 3.91, 23.04], [-4.59, 0.19, 23.39], [-8.43, 8.11, 23.78], [-3.94, 7.72, 24.02], [-6.43, 4.18, 24.58], [-5.61, 6.34, 24.73], [-7.92, 6.57, 24.75], [-2.9, 2.34, 25.32], [-1.76, 4.34, 25.18], [-6.34, 1.03, 25.38], [-4.1, 5.02, 26.02], [-5.04, 2.88, 25.57], [-8.78, 0.94, 7.17], [-11.6, 7.07, 7.16], [-7.78, 2.82, 7.89], [-13.57, 7.63, 8.05], [-10.63, 1.47, 7.91], [-7.97, 5.54, 8.18], [-10.26, 5.82, 8.45], [-9.32, 8.03, 8.35], [-12.0, 4.33, 8.81], [-13.78, 4.03, 9.19], [-9.32, 3.97, 9.77], [-11.7, 0.11, 10.08], [-10.88, 2.3, 9.99], [-13.2, 2.58, 10.39], [-10.57, 6.58, 10.4], [-7.39, 0.36, 10.71], [-13.67, 5.13, 10.89], [-9.41, 0.95, 11.23], [-12.52, 7.11, 11.54], [-9.59, 5.06, 11.79], [-10.8, 3.12, 12.07], [-8.57, 7.07, 12.5], [-12.81, 3.76, 12.65], [-11.56, 5.66, 12.85], [-6.98, 1.5, 13.01], [-9.36, 1.86, 13.26], [-8.5, 3.97, 13.32], [-10.98, 0.17, 13.58], [-14.77, 8.14, 14.09], [-10.21, 7.97, 14.61], [-12.69, 4.16, 14.87], [-11.83, 6.28, 14.92], [-14.21, 6.64, 15.17], [-9.63, 2.48, 15.33], [-8.38, 4.38, 15.54], [-12.62, 1.07, 15.69], [-10.38, 5.01, 16.11], [-11.55, 3.07, 16.37], [-8.67, 1.0, 16.68], [-11.77, 7.2, 16.94], [-7.6, 3.0, 17.37], [-13.78, 7.83, 17.51], [-10.59, 1.59, 17.72], [-7.95, 5.57, 17.88], [-10.32, 5.93, 18.13], [-9.46, 8.04, 18.18], [-11.95, 4.24, 18.45], [-13.8, 4.07, 18.96], [-9.24, 3.9, 19.47], [-11.73, 0.09, 19.74], [-10.86, 2.21, 19.79], [-13.24, 2.57, 20.04], [-10.6, 6.55, 20.2], [-7.41, 0.31, 20.41], [-13.59, 5.14, 20.56], [-9.44, 0.92, 21.05], [-12.54, 7.13, 21.18], [-9.65, 5.08, 21.52], [-10.82, 3.12, 21.85], [-8.49, 7.07, 22.12], [-12.82, 3.77, 22.27], [-11.6, 5.73, 22.64], [-6.97, 1.52, 22.69], [-9.25, 1.77, 23.04], [-8.56, 3.92, 23.01], [-11.05, 0.42, 23.72], [-2.16, 7.99, 23.88], [-10.26, 7.89, 24.05], [-12.52, 4.06, 24.53], [-11.93, 6.5, 24.62], [-14.23, 6.45, 24.65], [-9.45, 2.42, 25.29], [-8.54, 4.43, 25.13], [-0.22, 0.66, 25.59], [-10.67, 5.65, 26.33], [-11.61, 2.23, 25.19], [-12.3, 6.86, 37.5], [-14.66, 7.77, 37.64], [-14.34, 6.41, 35.57], [-10.7, 0.08, 35.61], [-12.3, 6.86, 33.61], [-14.66, 7.77, 33.62], [-14.35, 6.42, 31.64], [-10.69, 0.07, 31.64], [-12.29, 6.86, 29.68], [-14.66, 7.77, 29.61], [-14.27, 6.4, 27.73], [-10.64, 0.06, 27.67], [-8.24, 7.76, 37.5], [-8.66, 0.53, 37.64], [-10.27, 7.31, 35.57], [-6.63, 0.98, 35.61], [-8.24, 7.77, 33.61], [-8.66, 0.53, 33.62], [-10.28, 7.33, 31.63], [-6.64, 0.97, 31.63], [-8.27, 7.8, 29.61], [-8.66, 0.55, 29.5], [-10.16, 7.18, 27.65], [-6.69, 0.92, 27.26], [-2.24, 0.53, 37.5], [-4.6, 1.44, 37.64], [-4.27, 0.08, 35.57], [-2.57, 1.89, 35.61], [-2.24, 0.53, 33.61], [-4.6, 1.44, 33.62], [-4.27, 0.06, 31.66], [-2.56, 1.89, 31.64], [-2.22, 0.56, 29.66], [-4.57, 1.37, 29.74], [-4.2, 0.12, 27.75], [-2.55, 1.93, 27.17], [-11.01, 1.43, 37.5], [-13.37, 2.34, 37.64], [-13.05, 0.98, 35.57], [-11.34, 2.79, 35.61], [-11.02, 1.44, 33.61], [-13.37, 2.34, 33.62], [-13.04, 0.98, 31.63], [-11.33, 2.79, 31.65], [-11.0, 1.41, 29.7], [-0.55, 2.31, 29.64], [-12.99, 0.95, 27.53], [-11.39, 2.84, 27.92], [-6.95, 2.34, 37.5], [-9.31, 3.24, 37.64], [-8.98, 1.89, 35.57], [-7.28, 3.7, 35.61], [-6.95, 2.34, 33.61], [-9.31, 3.24, 33.62], [-8.99, 1.88, 31.61], [-7.28, 3.69, 31.63], [-6.96, 2.29, 29.68], [-9.29, 3.24, 29.61], [-9.16, 2.05, 27.34], [-7.27, 3.67, 27.78], [-2.89, 3.24, 37.5], [-5.24, 4.15, 37.64], [-4.92, 2.79, 35.57], [-3.21, 4.6, 35.61], [-2.89, 3.24, 33.61], [-5.24, 4.15, 33.62], [-4.93, 2.78, 31.65], [-3.2, 4.59, 31.62], [-2.89, 3.21, 29.64], [-5.24, 4.18, 29.71], [-5.0, 2.69, 27.98], [-3.25, 4.62, 27.69], [-11.66, 4.15, 37.5], [-14.01, 5.05, 37.64], [-13.69, 3.7, 35.57], [-11.98, 5.5, 35.61], [-11.66, 4.15, 33.61], [-14.02, 5.05, 33.62], [-13.69, 3.7, 31.65], [-11.99, 5.52, 31.66], [-11.67, 4.19, 29.75], [-14.03, 5.06, 29.66], [-0.88, 3.68, 27.78], [-12.04, 5.44, 27.62], [-7.59, 5.05, 37.5], [-9.95, 5.96, 37.64], [-9.63, 4.6, 35.57], [-7.92, 6.41, 35.61], [-7.6, 5.05, 33.61], [-9.95, 5.96, 33.62], [-9.62, 4.6, 31.64], [-7.93, 6.43, 31.62], [-7.59, 5.07, 29.67], [-9.95, 5.99, 29.69], [-9.53, 4.75, 27.76], [-7.76, 6.45, 27.62], [-3.53, 5.96, 37.5], [-5.89, 6.86, 37.64], [-5.56, 5.5, 35.57], [-3.86, 7.31, 35.61], [-3.53, 5.96, 33.61], [-5.89, 6.86, 33.62], [-5.57, 5.52, 31.65], [-3.85, 7.32, 31.63], [-3.53, 5.97, 29.66], [-5.87, 6.86, 29.63], [-5.55, 5.43, 27.68], [-3.86, 7.36, 27.68]], "relaxed_positions_A": [[-2.36, 0.94, 7.17], [-5.18, 7.07, 7.16], [-1.36, 2.82, 7.89], [-7.15, 7.63, 8.05], [-4.21, 1.47, 7.91], [-1.55, 5.54, 8.18], [-3.84, 5.82, 8.45], [-2.9, 8.03, 8.35], [-5.58, 4.33, 8.81], [-7.36, 4.03, 9.19], [-2.91, 3.97, 9.77], [-5.28, 0.11, 10.08], [-4.46, 2.3, 9.99], [-6.79, 2.58, 10.39], [-4.16, 6.58, 10.4], [-0.98, 0.36, 10.71], [-7.25, 5.13, 10.89], [-2.99, 0.95, 11.23], [-6.1, 7.11, 11.54], [-3.17, 5.06, 11.79], [-4.38, 3.12, 12.07], [-2.15, 7.07, 12.5], [-6.39, 3.76, 12.65], [-5.14, 5.66, 12.85], [-0.56, 1.5, 13.01], [-2.94, 1.86, 13.26], [-2.08, 3.97, 13.32], [-4.56, 0.17, 13.58], [-8.35, 8.14, 14.09], [-3.79, 7.97, 14.61], [-6.27, 4.16, 14.87], [-5.41, 6.28, 14.92], [-7.79, 6.64, 15.17], [-3.21, 2.48, 15.33], [-1.96, 4.38, 15.54], [-6.2, 1.07, 15.69], [-3.96, 5.01, 16.11], [-5.13, 3.07, 16.37], [-2.25, 1.0, 16.68], [-5.36, 7.2, 16.94], [-1.18, 3.0, 17.37], [-7.36, 7.83, 17.51], [-4.17, 1.59, 17.72], [-1.53, 5.57, 17.88], [-3.91, 5.93, 18.13], [-3.05, 8.04, 18.18], [-5.53, 4.24, 18.45], [-7.39, 4.07, 18.96], [-2.82, 3.9, 19.47], [-5.31, 0.09, 19.74], [-4.45, 2.21, 19.79], [-6.82, 2.57, 20.04], [-4.18, 6.55, 20.2], [-0.99, 0.31, 20.41], [-7.17, 5.14, 20.56], [-2.99, 0.95, 21.02], [-6.14, 7.16, 21.28], [-3.26, 5.08, 21.6], [-4.41, 3.11, 21.87], [-2.04, 7.1, 22.09], [-6.44, 3.76, 22.31], [-5.21, 5.65, 22.66], [-0.55, 1.51, 22.88], [-2.88, 1.76, 23.06], [-2.08, 3.89, 23.02], [-4.58, 0.2, 23.37], [-8.44, 8.1, 23.78], [-3.93, 7.7, 24.0], [-6.42, 4.17, 24.58], [-5.59, 6.33, 24.74], [-7.92, 6.55, 24.71], [-2.88, 2.31, 25.3], [-1.78, 4.33, 25.17], [-6.36, 1.03, 25.35], [-4.02, 4.99, 25.96], [-5.01, 2.88, 25.56], [-8.78, 0.94, 7.17], [-11.6, 7.07, 7.16], [-7.78, 2.82, 7.89], [-13.57, 7.63, 8.05], [-10.63, 1.47, 7.91], [-7.97, 5.54, 8.18], [-10.26, 5.82, 8.45], [-9.32, 8.03, 8.35], [-12.0, 4.33, 8.81], [-13.78, 4.03, 9.19], [-9.32, 3.97, 9.77], [-11.7, 0.11, 10.08], [-10.88, 2.3, 9.99], [-13.2, 2.58, 10.39], [-10.57, 6.58, 10.4], [-7.39, 0.36, 10.71], [-13.67, 5.13, 10.89], [-9.41, 0.95, 11.23], [-12.52, 7.11, 11.54], [-9.59, 5.06, 11.79], [-10.8, 3.12, 12.07], [-8.57, 7.07, 12.5], [-12.81, 3.76, 12.65], [-11.56, 5.66, 12.85], [-6.98, 1.5, 13.01], [-9.36, 1.86, 13.26], [-8.5, 3.97, 13.32], [-10.98, 0.17, 13.58], [-14.77, 8.14, 14.09], [-10.21, 7.97, 14.61], [-12.69, 4.16, 14.87], [-11.83, 6.28, 14.92], [-14.21, 6.64, 15.17], [-9.63, 2.48, 15.33], [-8.38, 4.38, 15.54], [-12.62, 1.07, 15.69], [-10.38, 5.01, 16.11], [-11.55, 3.07, 16.37], [-8.67, 1.0, 16.68], [-11.77, 7.2, 16.94], [-7.6, 3.0, 17.37], [-13.78, 7.83, 17.51], [-10.59, 1.59, 17.72], [-7.95, 5.57, 17.88], [-10.32, 5.93, 18.13], [-9.46, 8.04, 18.18], [-11.95, 4.24, 18.45], [-13.8, 4.07, 18.96], [-9.24, 3.9, 19.47], [-11.73, 0.09, 19.74], [-10.86, 2.21, 19.79], [-13.24, 2.57, 20.04], [-10.6, 6.55, 20.2], [-7.41, 0.31, 20.41], [-13.59, 5.14, 20.56], [-9.44, 0.92, 21.03], [-12.55, 7.15, 21.24], [-9.66, 5.09, 21.54], [-10.82, 3.12, 21.83], [-8.48, 7.08, 22.08], [-12.82, 3.77, 22.28], [-11.6, 5.72, 22.64], [-6.98, 1.51, 22.65], [-9.25, 1.77, 23.04], [-8.56, 3.93, 23.02], [-11.04, 0.4, 23.67], [-2.14, 7.99, 23.87], [-10.26, 7.85, 24.01], [-12.51, 4.06, 24.51], [-11.93, 6.48, 24.65], [-14.21, 6.42, 24.58], [-9.46, 2.43, 25.25], [-8.53, 4.42, 25.16], [-0.18, 0.64, 25.57], [-10.66, 5.64, 26.36], [-11.6, 2.26, 25.21], [-12.3, 6.85, 37.54], [-14.66, 7.76, 37.68], [-14.34, 6.4, 35.61], [-10.7, 0.07, 35.65], [-12.31, 6.85, 33.65], [-14.66, 7.76, 33.66], [-14.34, 6.41, 31.68], [-10.69, 0.06, 31.68], [-12.29, 6.84, 29.71], [-14.66, 7.76, 29.65], [-14.29, 6.38, 27.77], [-10.64, 0.03, 27.71], [-8.24, 7.76, 37.54], [-8.66, 0.52, 37.68], [-10.27, 7.3, 35.61], [-6.63, 0.97, 35.65], [-8.24, 7.76, 33.65], [-8.66, 0.52, 33.66], [-10.28, 7.33, 31.67], [-6.64, 0.96, 31.68], [-8.26, 7.79, 29.67], [-8.66, 0.53, 29.54], [-10.15, 7.17, 27.68], [-6.68, 0.9, 27.26], [-2.24, 0.52, 37.54], [-4.6, 1.43, 37.68], [-4.28, 0.07, 35.61], [-2.57, 1.88, 35.65], [-2.24, 0.52, 33.65], [-4.6, 1.43, 33.66], [-4.27, 0.05, 31.7], [-2.56, 1.89, 31.68], [-2.22, 0.56, 29.69], [-4.57, 1.36, 29.8], [-4.22, 0.16, 27.79], [-2.55, 1.93, 27.18], [-11.02, 1.43, 37.54], [-13.37, 2.33, 37.68], [-13.05, 0.97, 35.61], [-11.34, 2.78, 35.65], [-11.02, 1.43, 33.65], [-13.37, 2.33, 33.66], [-13.04, 0.98, 31.67], [-11.33, 2.78, 31.68], [-11.0, 1.4, 29.72], [-0.56, 2.32, 29.66], [-13.0, 0.93, 27.55], [-11.41, 2.84, 27.96], [-6.95, 2.33, 37.54], [-9.31, 3.24, 37.68], [-8.99, 1.88, 35.61], [-7.28, 3.69, 35.65], [-6.95, 2.33, 33.65], [-9.31, 3.24, 33.66], [-8.99, 1.87, 31.65], [-7.28, 3.68, 31.67], [-6.98, 2.28, 29.72], [-9.3, 3.23, 29.65], [-9.15, 2.02, 27.4], [-7.25, 3.66, 27.82], [-2.89, 3.23, 37.54], [-5.24, 4.14, 37.68], [-4.92, 2.78, 35.61], [-3.21, 4.59, 35.65], [-2.89, 3.24, 33.65], [-5.24, 4.14, 33.66], [-4.93, 2.78, 31.69], [-3.21, 4.58, 31.66], [-2.9, 3.2, 29.68], [-5.24, 4.15, 29.74], [-4.99, 2.63, 27.98], [-3.27, 4.59, 27.69], [-11.66, 4.14, 37.54], [-14.02, 5.04, 37.68], [-13.69, 3.69, 35.61], [-11.99, 5.5, 35.65], [-11.66, 4.14, 33.65], [-14.02, 5.04, 33.66], [-13.69, 3.69, 31.68], [-11.99, 5.51, 31.71], [-11.67, 4.2, 29.78], [-14.04, 5.04, 29.71], [-0.89, 3.71, 27.79], [-12.05, 5.43, 27.64], [-7.6, 5.04, 37.54], [-9.95, 5.95, 37.68], [-9.63, 4.59, 35.61], [-7.92, 6.4, 35.65], [-7.6, 5.04, 33.65], [-9.95, 5.95, 33.66], [-9.62, 4.59, 31.68], [-7.93, 6.42, 31.67], [-7.59, 5.06, 29.72], [-9.94, 5.98, 29.73], [-9.54, 4.75, 27.79], [-7.75, 6.45, 27.68], [-3.53, 5.95, 37.54], [-5.89, 6.85, 37.68], [-5.57, 5.5, 35.61], [-3.86, 7.3, 35.65], [-3.53, 5.95, 33.65], [-5.89, 6.85, 33.66], [-5.57, 5.5, 31.68], [-3.85, 7.31, 31.66], [-3.53, 5.95, 29.68], [-5.87, 6.86, 29.67], [-5.57, 5.43, 27.73], [-3.88, 7.36, 27.73]], "largest_force_eV_per_A": 0.029}, "notes_on_the_results": {"warnings": ["The joined cell has rearranged, moving an atom of Y in Y₆WO₁₂ by 1.2 Å, and another search could end elsewhere."]}, "run_times": ["structure search with the learned potential PET-MAD and D3 (260 atoms): 797 s on 16 vCPUs (AMD EPYC).", "r²SCAN+rVV10 potentials and edges of a bulk crystal in our DFT code (19 atoms): 6 s on 16 vCPUs (Intel Xeon).", "HSE06 band edges of a bulk crystal in our DFT code (19 atoms): 8 s on 60 vCPUs (AMD EPYC).", "r²SCAN+rVV10 relaxation of a slab in our DFT code, 3 runs (108 to 260 atoms): 105 to 1,117 s each on 16 vCPUs (AMD EPYC, Intel Xeon).", "r²SCAN+rVV10 single point of a slab in our DFT code (260 atoms): 391 s on 60 vCPUs (Intel Xeon).", "r²SCAN+rVV10 single point of a slab in our DFT code, 2 runs (108 to 152 atoms): 147 to 291 s each on 16 vCPUs (AMD EPYC, Intel Xeon)."]}